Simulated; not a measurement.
{"formula": "ZrNi6Al", "space_group": "P4/mmm", "property": "orbital make-up of the electronic states", "method": {"name": "r²SCAN, with Löwdin's projections of the states", "program": "our DFT code", "known_error": "In our tests on 61 crystals, our DFT code and VASP agreed within 0.05 eV on a centre and 1 point on a share nine times in ten, but another choice of orbitals often changes a share by 10 to 60% of itself, and typically moves a centre by 0.1 eV, or by 0.3 for an early metal's d and 0.7 for a metal's p."}, "notes": ["Our DFT code projects the states on free atoms' orbitals, made orthogonal by Löwdin's method, and our own script averages over energy, so counts and shares are approximate.", "A shell's centre is the mean energy of the middle 80% of its filled states, over all its element's atoms, and its marks are the means around their 10% and 90% points. Its count includes its share of the bonds, so a formally empty shell has one too.", "Energies are from the Fermi level, and states are counted down to −12 eV, or −17 for Zr 4d and Al 3p. A shell may have gaps between its marks, so its centre is a mean and needn't be a level. Weight in a distant band can pull a mark far out, and the centre too.", "Densities of states are of both spins, and are converged to about 5%, except beside narrow peaks and in dips. Those at the Fermi level are averaged over about 0.1 eV, so beside a steep edge they take in its tail.", "The rest of the states lies in shells that aren't named, such as most elements' outer s, or in no orbital, as between the atoms. Most metals' empty p shells aren't projected on, so their neighbours' counts and shares take in part of that weight."], "caution": "The crystal's structure or ground state is in some doubt; see the notes after the results.", "structure": {"cell": {"a": 3.665, "c": 7.07}, "sites": [["Zr", "1a", 0, 0, 0], ["Ni", "1c", 0.5, 0.5, 0], ["Ni", "1d", 0.5, 0.5, 0.5], ["Ni", "4i", 0, 0.5, 0.2661], ["Al", "1b", 0, 0, 0.5]], "relaxed_in": "r²SCAN", "starting_structure": "a guess, made by putting other elements into another crystal's structure, and relaxing or resizing it with learned potentials"}, "values": {"filled_shells": {"Zr 4d": {"electrons_per_atom": 3.3, "centre_eV": -3.09, "lower_mark_eV": -4.8, "upper_mark_eV": -1.1}, "Ni 3d": {"electrons_per_atom": 8.9, "centre_eV": -1.96, "lower_mark_eV": -3.6, "upper_mark_eV": -0.7}, "Al 3p": {"electrons_per_atom": 2.5, "centre_eV": -4.27, "lower_mark_eV": -6.9, "upper_mark_eV": -1.6}}, "states_at_the_fermi_level_per_eV_per_atom": 0.51, "mean_states_per_eV_per_atom_in_ranges_from_the_fermi_level": {"−1.5 to 0 eV": 1.83, "−0.3 to 0 eV": 0.73, "0 to 0.3 eV": 0.31, "0 to 1.5 eV": 0.5}, "shares_at_the_fermi_level_percent": {"Ni 3d": 89, "Zr 4d": 3, "Al 3p": 2, "the rest": 7}, "states_at_the_fermi_level_per_eV_per_atom_of_its_element": {"Zr 4d": 0.12, "Ni 3d": 0.61, "Al 3p": 0.072}}, "ground_state": {"method": "r²SCAN", "program": "our DFT code", "energy_above_hull_meV_per_atom": 10, "magnetic_order": "ferromagnetic"}, "notes_on_the_results": {"notes": ["Within 1.5 eV of the Fermi level the density of states, per eV and atom and averaged over about 0.1 eV, is highest (2.97) at the lower end of that range. Within 1.5 eV of the Fermi level it is lowest (0.20) at +0.30 eV.", "The remaining notes are on the crystal's structure and ground state.", "DFT often gives a metal weak moments that the real one lacks, so this one's may not be real."]}, "run_times": {"this_property": ["Our DFT code, r²SCAN single point with density of states, 2 runs (8 atoms, 3,240-point k-mesh for the density of states, spin-polarised): 43 s (500 k-points) and 2.3 min (1,800 k-points) on 16 vCPUs (AMD EPYC)."]}}